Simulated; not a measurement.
{"what": "One Ar atom of 75 eV hits a rearranged form of bare β-Si₃N₄(0001), along the normal, as an ion from a plasma would", "aimed_at": "point 1 of an evenly scattered sequence", "series": "Other records change one of the energy, the projectile, the angle, the aim and the surface.", "method": "Born–Oppenheimer dynamics on r²SCAN forces from plane-wave PAW DFT in VASP, at a cutoff of 400 eV, with the PAW files Si_GW, N_GW_new, H_GW and Ar_GW, the Γ point, Gaussian smearing of 0.08 eV and no dipole correction. Our script moved the atoms by velocity Verlet, with a varying time step. The slab was relaxed in r²SCAN, to forces of 0.02 eV/Å, and starts at rest, with no thermal or zero-point motion. The Ar arrives as a neutral atom with 75 eV far from the surface, and stands for an ion that has been neutralised on its way in. The atoms at the slab's back are on weak springs, with friction and a mass of at least 16 daltons, so that they take up the shock as a deep solid would. Atoms over 4.9 Å to the side of the first contact have a weaker friction, which takes up what would have spread sideways, unless the projectile has touched them or they're off their sites. Spin-polarised states are tried as atoms come loose. They're also tried every 70 steps while a bond is broken. If a trial's state is lower, and the atom or group that gains the moment is loose, that gets the difference back as motion, having been pulled back by too high a state. Otherwise the difference is lost. Whatever comes clear of the slab is taken out of the cell, and its energy is corrected for the rest of its way by calculating it and the slab apart. The run ends 60 fs after the last atom had 1 eV or was on its way out, or at a limit of time or steps. It goes on for up to 510 fs after the hardest collision while a halogen, or a projectile heavier than He, is driven in and most of the energy is potential, since it may then rebound. If a bond has changed, an atom other than H is over 2 Å from its place, or the slab has gained or lost an atom, it's then relaxed with its back held, which is a sudden quench. Any fall to another spin state that VASP made by itself, between trials, counts in the total's error.", "surface": "The slab was cut from the bulk crystal, with five atomic planes. Its lowest layers are held at the bulk's places, and their cut bonds are capped with H. Its top was annealed with the learned potential PET-MAD-S 1.6, and r²SCAN+rVV10 then chose among several forms. This is the cleaved face, whose threefold Si and twofold N atoms have states in the gap. The crystal's own narrow channels run straight through the slab, to its held back. All that, and any count in its name, describes the surface as it was first made. A further search with nothing added, on learned potentials and then in DFT, found a rearranged form, which is the start here. Its energy against the first, in eV a cell, is -1.51 in r²SCAN+rVV10, -1.93 in RPBE and -1.71 in rev-vdW-DF2. Back bonds broken: 3 Si–N. New ones: 9 Si–N. Pairs of tetrahedra that share an edge, which may be unusually reactive: 9, against 0 at first. A real surface needn't have this form. The cell is Si₄₅N₆₀H₁₈, over 150 Å², and 7.5 Å thick. Here only 60 atoms count as its back, and the rest are free.", "known_errors": "This is one trajectory, and no yield or mean. The first collision changes smoothly with the aim and the energy, but what leaves and what damage stays can change wholly with a shift of a few tenths of an Å, as a real surface's vibrations would bring. The surface is undamaged, where one under a plasma is soon disordered. The electrons stay in their ground state, so an ion's neutralisation energy and any heating of the electrons are left out. Along the part of its path that lies no more than 1 Å outside the slab, Lindhard and Scharff's formula puts the projectile's loss to them at 2.7 eV (4% of its energy), which is only a rough guide for so slow an atom, and ignores the slab's gap, which should lessen it. The usual cells' sizes and frictions were tested with the learned potential NEP89 and a ZBL repulsion, on 780 impacts of Ar at 25 to 75 eV on 13 surfaces, against cells of about 800 to 1,500 atoms, which for the amorphous ones were wider but no deeper. The projectile's fate was the same in 97%, and the energy that it kept differed by a mean 0.4% of the impact's. Where either cell lost an atom off its top, both lost as many in about 70%. The counts of broken bonds differed by 28% of their mean. This sort of impact hasn't been checked against measurements.", "depths": "Depths count down from the host's top, which is the highest atom of its own elements in the slab at rest, outside any loose molecule, and are negative above that. Bonds are judged by distance.", "first_atoms_near_the_line_of_flight_in_r²SCAN": [{"atom": "N", "depth_Å": 0.78, "off_the_line_by_Å": 1.78, "bonded_to": "3 Si", "its_shortest_bond_Å": 1.73, "Bader_charge_e": -2.25}, {"atom": "Si", "depth_Å": 1.86, "off_the_line_by_Å": 0.46, "bonded_to": "4 N", "its_shortest_bond_Å": 1.73, "Bader_charge_e": 3.04}, {"atom": "N", "depth_Å": 1.71, "off_the_line_by_Å": 1.51, "bonded_to": "3 Si", "its_shortest_bond_Å": 1.77, "Bader_charge_e": -2.27}, {"atom": "N", "depth_Å": 1.88, "off_the_line_by_Å": 1.54, "bonded_to": "3 Si", "its_shortest_bond_Å": 1.77, "Bader_charge_e": -2.28}], "outcome_in_r²SCAN": "The Ar is reflected, and keeps 6.79 eV (9.0% of its energy). Nothing else leaves within 369 fs. The impact reaches the slab's back, so the slab wasn't relaxed.", "the_trajectory_in_r²SCAN": {"fs": 369, "steps": 188, "the_projectile's_greatest_depth_Å": 1.72, "its_closest_approaches_Å": {"N": 1.73, "Si": 1.29}, "falls_to_a_lower_electronic_state": ["0.36 eV at 78 fs", "0.01 eV at 245 fs"], "what_came_clear": [{"what": "Ar", "through": "the top", "clear_after_fs": 214, "kinetic_energy_far_away_eV": 6.79, "degrees_from_the_normal": 19, "turned_by_degrees": 161, "cost_of_the_rest_of_its_way_when_taken_out_eV": 0.02}], "greatest_kinetic_energy_of_one_of_the_slab's_atoms_eV": {"Si": {"in_the_trajectory": 26.92, "from_a_head-on_collision_of_two_free_atoms": 72.72}, "N": {"in_the_trajectory": 20.48, "from_a_head-on_collision_of_two_free_atoms": 57.66}}, "where_the_energy_is_at_the_end_eV": {"the_motion_of_all_that_left": 6.79, "the_motion_of_all_that_stayed": 6.19, "potential_energy": 16.37, "taken_up_by_friction": 45.39, "lost_in_changes_of_electronic_state": 0.37, "lost_by_the_total's_error": -0.11}, "some_steps": {"columns": ["fs", "the projectile's depth, Å", "its kinetic energy, eV", "its nearest atom, Å", "the slab's kinetic energy, eV", "the potential energy, eV"], "rows": [[0.7, -2.12, 75.03, "N 3.40", 0.0, -0.03], [4.1, -1.47, 74.88, "N 2.87", 0.0, 0.11], [7.5, -0.82, 73.91, "N 2.40", 0.01, 1.06], [11.0, -0.17, 70.14, "N 2.06", 0.16, 4.67], [14.6, 0.47, 55.99, "Si 1.50", 1.48, 17.4], [17.2, 0.84, 29.61, "Si 1.29", 10.88, 34.73], [20.2, 1.09, 13.39, "Si 1.50", 32.29, 28.94], [29.7, 1.43, 7.68, "Si 1.97", 39.76, 27.29], [86.0, 1.58, 0.19, "N 2.27", 11.92, 48.22], [154.9, -0.14, 5.87, "N 2.48", 13.46, 28.64], [189.3, -1.98, 6.85, "Si 3.34", 12.67, 23.98], [211.9, -3.21, 6.81, "Si 4.07", 11.61, 22.52], [253.7, null, null, null, 9.6, 20.67], [337.6, null, null, null, 7.03, 17.34]]}}, "the_hardest_collision": {"about": "The step with the greatest force on the projectile, before anything had left. Its potential energy counts from the slab at rest and the projectile far away, and is a single point in each method on r²SCAN's structures.", "fs": 17.2, "depth_Å": 0.84, "nearest_atom": "Si", "distance_Å": 1.29, "r²SCAN_force_eV_per_Å": 110.7, "the_projectile's_kinetic_energy_eV": 29.61, "potential_energy_eV": {"r²SCAN": 34.73, "r²SCAN+rVV10": 34.55, "PBEsol": 33.59, "RPBE": 35.39}, "the_methods'_spread": "1.80 eV, which is 2% of the impact's energy"}, "starting_structure": {"about": "36 atoms at and beneath the first contact, relaxed in r²SCAN. All places are in Cartesian Å, with x and y from the aim, and z from the host's top. The line of flight crosses x = y = 0 at z = 1.99.", "cell": [[-6.579, 11.395, 0.0], [-13.158, 0.0, 0.0], [0.0, 0.0, 21.5]], "r²SCAN_gap_on_these_k-points_eV": 3.24, "atoms": ["N -2.62 2.99 0.00", "N 3.95 -0.81 0.00", "N 0.45 -3.38 -0.46", "N 0.45 4.22 -0.46", "N 2.87 1.80 -0.53", "N -3.71 -2.00 -0.53", "Si -1.06 3.11 -0.61", "Si 2.79 0.11 -0.66", "N 0.05 1.78 -0.78", "Si 1.53 2.92 -0.90", "N -1.05 -1.08 -1.71", "Si -0.14 0.44 -1.86", "N 1.54 -0.16 -1.88", "Si -2.77 -1.41 -1.93", "Si 3.81 2.39 -1.93", "Si -0.09 -2.56 -1.94", "N -3.85 -0.08 -1.99", "N 2.73 3.72 -1.99", "N -1.28 -3.78 -2.19", "N -1.28 3.81 -2.19", "N -0.73 1.16 -3.36", "Si 2.56 -2.91 -3.39", "Si -4.02 0.89 -3.39", "N 0.87 -2.59 -3.40", "N 3.31 1.48 -3.40", "N -3.27 -2.32 -3.40", "N 3.35 -1.38 -3.42", "N -3.23 2.42 -3.42", "Si 2.35 0.03 -3.44", "Si -1.55 2.71 -3.44", "Si -0.40 0.30 -4.86", "N 1.32 0.12 -4.86", "N -1.08 -1.29 -4.86", "Si -0.04 -2.67 -4.86", "Si -2.79 -1.50 -4.86", "N -3.49 0.09 -4.86"]}, "run_times": ["r²SCAN relaxation in VASP (123 atoms): 603 s on 32 vCPUs (Intel Xeon).", "single points of a free atom or molecule in VASP, in several spin states (r²SCAN) (1 atoms): 32 s on 16 vCPUs (AMD EPYC).", "a leg of a r²SCAN trajectory in VASP, 4 runs (124 atoms): 561 to 7,466 s each on 32 vCPUs (AMD EPYC, Intel Xeon).", "single points in VASP (r²SCAN, r²SCAN+rVV10, PBEsol, RPBE), 2 runs (123 to 124 atoms): 251 to 284 s each on 32 vCPUs (AMD EPYC, Intel Xeon).", "single points of a free atom or molecule in VASP, in several spin states (r²SCAN, r²SCAN+rVV10, PBEsol, RPBE) (1 atoms): 54 s on 16 vCPUs (AMD EPYC).", "r²SCAN single point in VASP, with Bader's charges by critic2 (123 atoms): 191 s on 32 vCPUs (Intel Xeon)."]}